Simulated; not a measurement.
{"formula": "Mg4Pt7Ge6", "space_group": "Im-3m", "property": "Bader charges", "method": {"name": "r²SCAN, with Bader's analysis of the density", "program": "our DFT code", "known_error": "In our tests on over 100 crystals, our DFT code's and VASP's mean charges of an element differed by 0.01 e in the median, and by about 0.3 e at most, in perchlorates, where our DFT code's match a calculation with all the electrons."}, "notes": ["Sites are numbered by element in the order of the structure's list, and are given only where an element's atoms differ by 0.05 e or more.", "A Bader charge is not an oxidation state: in a salt it's usually smaller, and in an alloy it also counts how the atoms share the space.", "Our own script averages the atoms' charges, and gives any maximum of the density on a bond between two like atoms of a non-metal or metalloid to those atoms.", "Electrons between the atoms, as in an electride, count as an atom's unless the density has a maximum there.", "The values leave out spin–orbit coupling."], "structure": {"cell": {"a": 8.211}, "sites": [["Mg", "8c", 0.25, 0.25, 0.25], ["Pt", "2a", 0, 0, 0], ["Pt", "12d", 0.25, 0, 0.5], ["Ge", "12e", 0.3137, 0, 0]], "relaxed_in": "r²SCAN", "starting_structure": "a guess, made by putting other elements into another crystal's structure, and relaxing or resizing it with learned potentials"}, "values": {"mean_charges_e": {"Mg": 1.66, "Pt": -1.11, "Ge": 0.19}, "charges_of_unlike_sites_e": {"Pt1": -0.92, "Pt2": -1.14}, "mean_basin_volumes_Å3": {"Mg": 5.8, "Pt": 22.0, "Ge": 16.6}}, "ground_state": {"method": "r²SCAN", "program": "our DFT code", "energy_above_hull_meV_per_atom": 0, "magnetic_order": "none"}, "run_times": {"this_property": ["Our DFT code, r²SCAN single point with Bader charges (17 atoms, 7×7×7 k-mesh): 32 s on 4 vCPUs (Intel Xeon)."]}}